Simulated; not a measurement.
{"formula": "K8BaSe6", "space_group": "I-42m", "property": "plasma frequency and Fermi velocity", "method": {"name": "r²SCAN+rVV10", "program": "The DFT code and BoltzTraP2 26.3.1", "known_error": "In our tests on 28 metals, its plasma frequencies missed the measured ones by 13% in the median and were mostly too high, most of all in the magnets Fe and FeSn, at 1.7 and 2.6 times the measured."}, "notes": ["BoltzTraP2 interpolated the bands from 7017 irreducible k-points. The sums over the Fermi surface are at 300 K, without spin–orbit coupling. The plasma frequency is Drude's, unscreened. All electrons are taken to have one mean free path λ, which isn't calculated. Correlations that make electrons heavier are left out."], "caution": "Some of these results are doubtful; see the notes after them.", "values": {"plasma_frequency_eV": 2.28, "rms_fermi_velocity_1e5_m_per_s": 4.42, "resistivity_times_mean_free_path_1e-16_ohm_m2": 108, "lowest_plasma_frequency_eV": 0.34, "highest_plasma_frequency_eV": 3.91, "resistivity_times_mean_free_path_along_best_axis_1e-16_ohm_m2": 45.3, "resistivity_times_mean_free_path_along_worst_axis_1e-16_ohm_m2": 345}, "structure": {"cell": {"a": 12.957, "c": 5.593}, "sites": [["K", "16j", 0.0898, 0.2797, 0.2612], ["Ba", "2a", 0, 0, 0], ["Se", "4c", 0, 0.5, 0], ["Se", "8i", 0.1552, 0.1552, 0.7586]], "relaxed_in": "r²SCAN+rVV10", "starting_structure": "a guess, made by putting other elements into a structure that a learned potential had relaxed, and scaling its cell"}, "ground_state": {"method": "r²SCAN+rVV10", "program": "dft", "energy_above_hull_meV_per_atom": 27, "magnetic_order": "none"}, "notes_on_the_results": {"notes": ["The plasma frequency is 0.34 eV in the ab plane and 3.91 along c, with a root mean square of 2.28. On their own k-mesh, these sums have 0.32 states per eV and atom at the Fermi level.", "The resistivity times λ is 345 × 10⁻¹⁶ Ω m² in the ab plane and 45.3 along c, with a harmonic mean of 108.", "Its free electrons move almost only along one direction. Such a metal often opens a gap by a Peierls distortion, which needs a larger cell or less symmetry than the relaxation allows."]}, "run_times": {"this_property": ["r²SCAN+rVV10 single point with band energies, 17 runs (15 atoms, 160 k-points): from 27 s (bands at 26 k-points) to 5.7 min (bands at 1,754 k-points) on 16 vCPUs (Intel Xeon), summing to 41 min.", "BoltzTraP2, band interpolation and Boltzmann transport, 6 runs (15 atoms, 7 bands): from 3 s (26 irreducible k-points) to 52 s (2,418 irreducible k-points) on 4 vCPUs (AMD EPYC), summing to 86 s.", "BoltzTraP2, band interpolation and Boltzmann transport (15 atoms, 7 bands, 7,017 irreducible k-points): 3.2 min on 32 vCPUs (AMD EPYC).", "Together these used 13 vCPU-hours."]}}